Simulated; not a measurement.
{"material": "P4/nmm NdOCl(001) on Fm-3m Li₂Se(110)", "family": "junctions of semiconductors and insulators", "design": {"substrate": "Li2Se", "film": "NdOCl", "fit": 1}, "method": "One abrupt interface between two stoichiometric slabs in vacuum, at 0 K, with the film strained to the substrate. Indices are on the axes of each space group's standard setting. Each crystal was relaxed beforehand in r²SCAN+rVV10 in VASP. The learned potential PET-MAD ranked its faces and endings, and with D3 chose the arrangement, and but for magnetic metals and some other magnets set the film's thinning and inner displacements and each slab's far face, which DFT holds as they are. r²SCAN+rVV10 in our DFT code (PAW, 480 eV, dipole correction) relaxed up to 6 Å on each side of the interface, and the same atoms of each slab alone, for up to three pairs of endings. The values are those of the pair with the highest work of separation less the cost of its two cuts, which is the potential's less what the bare slabs gain in DFT. Band edges are those of the unstrained bulk crystals in HSE06, plus any spin–orbit shift from r²SCAN in VASP, lined up by the atoms' potentials in each slab's middle, and followed to the interface along any field there.", "check_against_measurements": {"summary": "The valence offsets were compared with published measurements on 103 pairs, whatever face was measured, and the conduction offsets on 40, many of them derived from measured gaps. They were 0.91 and 0.93 eV off (root mean square). Half of the valence offsets were within 0.38 eV, but 19 missed by over 1 eV, and the worst by 3.9 eV. Sorted afterwards, those with a face that is said to be made neutral by a partly filled plane, or with a warning of a field, did no better than predicting no change, and those with a gap of over 6 eV were about 1.2 eV off. The work and the dipole are unchecked. About a fifth of the library was added after this comparison: most of its magnets, ordered alloys and semimetals, every crystal of over 24 atoms, and those with Pr, Nd or a noble gas.", "properties": {"valence offset": {"bar": "missed, with a mean error in a change of 0.92 eV, against a bar of 0.35 and 1.76 for predicting no change", "least_change_taken_as_resolved": "0.95 eV"}, "conduction offset": {"bar": "missed, with a mean error in a change of 0.70 eV, against a bar of 0.35 and 1.42 for predicting no change", "least_change_taken_as_resolved": "0.95 eV"}}}, "known_limit": "Our DFT code often warns that a k-mesh, which is shifted off Γ, lacks the crystal's symmetry. For 107 bulk crystals with that warning, the HSE06 gaps were within 0.1 eV of VASP's. Its effect on the slabs is untested.", "warnings": ["The 4f electrons of Nd are held in the core, as for a trivalent atom, by pslibrary's PAW files with an added f projector that was set by agreement with VASP.", "In real NdOCl, 4f levels can lie inside this gap, which may then be narrower by half an eV or more, and neither code has them.", "Nothing tests how far the two crystals would react in time, or whether this interface could be grown. Other faces, endings or oxygen contents can give very different values."], "substrate": {"formula": "Li2Se", "space_group": "Fm-3m", "lattice_lengths_A": [5.954, 5.954, 5.954], "face": "(110)", "cells_in_the_ending": 1, "outer_planes_before_relaxing": "Li₂Se, Li₂Se at 2.1 Å", "on_the_relaxed_bare_face": "each element's outermost atom lies at a depth of 0.0 Å for Se and 0.1 Å for Li", "hse06_gap_eV": 3.68, "r2scan_rvv10_gap_without_spin_orbit_coupling_eV": 3.4, "spin_orbit_coupling_included": true, "bare_ionisation_energy_eV": 5.77, "bare_electron_affinity_eV": 2.1}, "film": {"formula": "NdOCl", "space_group": "P4/nmm", "lattice_lengths_A": [4.031, 4.031, 6.765], "face": "(001)", "cells_in_the_ending": 1, "outer_planes_before_relaxing": "Cl, Nd at 1.3 Å, O₂ at 2.5 Å", "on_the_relaxed_bare_face": "each element's outermost atom lies at a depth of 0.0 Å for Cl, 1.4 Å for Nd and 2.5 Å for O", "note": "The lattice lengths are the unstrained crystal's, and the bare levels the strained film's.", "hse06_gap_eV": 5.94, "r2scan_rvv10_gap_without_spin_orbit_coupling_eV": 5.06, "spin_orbit_coupling_included": true, "bare_ionisation_energy_eV": 8.04, "bare_electron_affinity_eV": 2.11}, "fit": "3 cells of NdOCl(001) on 2 of Li₂Se(110), with [100] along [1-10], in 50.1 Å² and 108 atoms; the film is strained by +4.4% and −1.5% in the plane and −1.5% along its normal", "values": {"valence_offset_eV": -1.91, "conduction_offset_eV": 0.35, "work_of_separation_J_per_m2": 0.62, "shortest_distance_across_A": 2.31, "interface_dipole_eV": 0.36, "alignment": "straddling (type I), with the lower conduction edge in Li₂Se and the higher valence edge in Li₂Se"}, "standard_errors": {}, "definitions": {"valence_offset_eV": "The film's valence edge less the substrate's.", "conduction_offset_eV": "The film's conduction edge less the substrate's.", "work_of_separation_J_per_m2": "The energy to part the interface into two relaxed slabs, with the film still strained.", "shortest_distance_across_A": "The shortest distance between an atom of the substrate and one of the film.", "interface_dipole_eV": "How far joining raises the film's levels against the substrate's, from where a common vacuum level puts them."}, "search": ["the learned potential PET-MAD, with D3's dispersion, relaxed 32 placings, and has a work of separation of 0.63 J/m² for this one", "Li₂Se ends, before relaxing and in one cell of its face, in Li₂Se, Li₂Se at 2.1 Å", "NdOCl ends, before relaxing and in one cell of its face, in Cl, Nd at 1.3 Å, O₂ at 2.5 Å", "the potential has no spin, and was given La in place of Nd"], "other_endings": [], "bonding": "shortest distance across 2.31 Å (Cl–Li, the film's atom first); contacts within 1.17 times their covalent radii and 0.7 Å of both atoms' shortest: Cl–Li 8.0 per nm² at 2.31–2.46 Å, Nd–Se 4.0 per nm² at 3.37–3.46 Å", "structure": {"cell_A": [[4.21, 0.0, 0.0], [0.0, 11.908, 0.0], [0.0, 0.0, 51.2]], "symbols": "Li Li Se Li Li Se Li Li Se Li Li Se Li Li Se Li Li Se Li Li Se Li Li Se Li Li Se Li Li Se Li Li Se Li Li Se Li Li Se Li Li Se Li Li Se Li Li Se Li Li Se Li Li Se Cl Nd O O Nd Cl Cl Nd O O Nd Cl Cl Nd O O Nd Cl Cl Nd O O Nd Cl Cl Nd O O Nd Cl Cl Nd O O Nd Cl Cl Nd O O Nd Cl Cl Nd O O Nd Cl Cl Nd O O Nd Cl", "substrate_atoms": 54, "positions_from_the_learned_potential_A": [[2.11, 1.32, 6.88], [2.11, 4.63, 6.87], [0.0, 11.91, 6.77], [0.0, 4.49, 8.86], [4.21, 1.46, 8.85], [2.11, 2.98, 8.81], [2.11, 1.49, 10.95], [2.11, 4.47, 10.95], [0.0, 11.91, 10.97], [0.0, 4.47, 13.05], [0.0, 1.49, 13.05], [2.1, 2.98, 13.05], [2.1, 1.49, 15.15], [2.1, 4.47, 15.15], [0.0, 0.0, 15.15], [0.0, 4.47, 17.26], [0.0, 1.49, 17.26], [2.1, 2.98, 17.26], [2.1, 1.45, 19.31], [2.1, 4.51, 19.31], [4.21, 11.87, 19.34], [4.21, 4.43, 21.36], [4.21, 1.53, 21.35], [2.1, 2.98, 21.31], [2.1, 1.56, 23.39], [2.1, 4.39, 23.4], [4.21, 0.22, 23.48], [2.11, 7.28, 6.88], [2.11, 10.58, 6.87], [0.0, 5.95, 6.77], [0.0, 10.44, 8.86], [4.21, 7.42, 8.85], [2.11, 8.93, 8.81], [2.11, 7.44, 10.95], [2.11, 10.42, 10.95], [0.0, 5.95, 10.97], [0.0, 10.42, 13.05], [0.0, 7.44, 13.05], [2.1, 8.93, 13.05], [2.1, 7.44, 15.15], [2.1, 10.42, 15.15], [0.0, 5.95, 15.15], [0.0, 10.42, 17.26], [0.0, 7.44, 17.26], [2.1, 8.93, 17.26], [2.1, 7.47, 19.39], [2.1, 10.39, 19.38], [4.21, 5.99, 19.34], [4.21, 10.45, 21.51], [0.0, 7.4, 21.52], [2.1, 8.93, 21.59], [2.1, 7.15, 23.5], [2.1, 10.71, 23.46], [4.21, 5.74, 23.49], [0.0, 8.81, 44.43], [2.11, 6.82, 43.01], [2.11, 8.81, 41.78], [0.0, 6.82, 41.8], [0.0, 8.81, 40.58], [2.1, 6.82, 39.2], [4.21, 8.81, 37.48], [2.1, 6.82, 36.17], [2.1, 8.81, 34.99], [4.21, 6.82, 35.03], [4.21, 8.81, 33.85], [2.1, 6.82, 32.53], [4.21, 8.81, 30.82], [2.11, 6.78, 29.5], [2.11, 8.81, 28.39], [0.0, 6.78, 28.31], [4.21, 8.8, 27.17], [2.11, 7.05, 25.86], [0.0, 4.84, 44.43], [2.11, 2.85, 43.01], [2.11, 4.84, 41.78], [0.0, 2.86, 41.8], [0.0, 4.84, 40.58], [2.1, 2.86, 39.2], [4.21, 4.84, 37.48], [2.1, 2.85, 36.17], [2.1, 4.84, 34.99], [4.21, 2.85, 35.03], [4.21, 4.84, 33.85], [2.1, 2.86, 32.53], [4.21, 4.84, 30.82], [2.11, 2.85, 29.35], [2.11, 4.82, 28.14], [0.0, 2.85, 28.12], [0.0, 4.89, 26.93], [2.1, 2.93, 25.43], [0.0, 0.87, 44.43], [2.11, 10.79, 43.01], [2.11, 0.87, 41.78], [0.0, 10.79, 41.8], [0.0, 0.87, 40.58], [2.1, 10.79, 39.2], [4.21, 0.87, 37.48], [2.1, 10.79, 36.17], [2.1, 0.87, 34.99], [4.21, 10.79, 35.03], [4.21, 0.87, 33.85], [2.1, 10.79, 32.53], [4.21, 0.87, 30.82], [2.11, 10.85, 29.48], [2.11, 0.89, 28.09], [0.0, 10.84, 28.28], [0.0, 0.83, 26.9], [2.1, 10.53, 25.8]], "relaxed_positions_A": [[2.11, 1.32, 6.88], [2.11, 4.63, 6.87], [0.0, 11.91, 6.77], [0.0, 4.49, 8.86], [4.21, 1.46, 8.85], [2.11, 2.98, 8.81], [2.11, 1.49, 10.95], [2.11, 4.47, 10.95], [0.0, 11.91, 10.97], [0.0, 4.47, 13.05], [0.0, 1.49, 13.05], [2.1, 2.98, 13.05], [2.1, 1.49, 15.15], [2.1, 4.47, 15.15], [0.0, 0.0, 15.15], [0.0, 4.47, 17.26], [0.0, 1.49, 17.26], [2.1, 2.98, 17.26], [2.1, 1.45, 19.33], [2.1, 4.5, 19.33], [4.21, 11.86, 19.37], [4.21, 4.42, 21.4], [4.21, 1.52, 21.41], [2.1, 2.96, 21.35], [2.1, 1.57, 23.45], [2.1, 4.36, 23.45], [4.21, 0.24, 23.59], [2.11, 7.28, 6.88], [2.11, 10.58, 6.87], [0.0, 5.95, 6.77], [0.0, 10.44, 8.86], [4.21, 7.42, 8.85], [2.11, 8.93, 8.81], [2.11, 7.44, 10.95], [2.11, 10.42, 10.95], [0.0, 5.95, 10.97], [0.0, 10.42, 13.05], [0.0, 7.44, 13.05], [2.1, 8.93, 13.05], [2.1, 7.44, 15.15], [2.1, 10.42, 15.15], [0.0, 5.95, 15.15], [0.0, 10.42, 17.26], [0.0, 7.44, 17.26], [2.1, 8.93, 17.26], [2.1, 7.47, 19.4], [2.1, 10.38, 19.41], [4.21, 5.99, 19.36], [4.21, 10.45, 21.56], [-0.0, 7.38, 21.56], [2.1, 8.92, 21.64], [2.1, 7.14, 23.55], [2.1, 10.7, 23.53], [4.21, 5.69, 23.55], [0.0, 8.83, 44.28], [2.11, 6.84, 42.86], [2.11, 8.83, 41.62], [0.01, 6.84, 41.65], [0.0, 8.83, 40.42], [2.11, 6.84, 39.04], [4.21, 8.83, 37.33], [2.11, 6.84, 36.01], [2.11, 8.83, 34.83], [4.21, 6.84, 34.88], [4.21, 8.83, 33.7], [2.11, 6.84, 32.38], [4.21, 8.83, 30.67], [2.11, 6.79, 29.4], [2.11, 8.83, 28.37], [0.0, 6.79, 28.27], [4.21, 8.82, 27.21], [2.11, 7.12, 25.88], [0.0, 4.86, 44.28], [2.11, 2.87, 42.86], [2.11, 4.86, 41.62], [0.01, 2.87, 41.65], [0.0, 4.86, 40.42], [2.11, 2.87, 39.04], [4.21, 4.86, 37.33], [2.11, 2.87, 36.01], [2.11, 4.86, 34.83], [4.21, 2.87, 34.88], [4.21, 4.86, 33.7], [2.11, 2.87, 32.38], [4.21, 4.86, 30.67], [2.11, 2.87, 29.23], [2.11, 4.85, 28.07], [0.0, 2.87, 28.06], [0.0, 4.91, 26.92], [2.1, 2.95, 25.46], [0.0, 0.89, 44.28], [2.11, 10.81, 42.86], [2.11, 0.89, 41.62], [0.01, 10.81, 41.65], [0.0, 0.89, 40.42], [2.11, 10.81, 39.04], [4.21, 0.89, 37.33], [2.11, 10.81, 36.01], [2.11, 0.89, 34.83], [4.21, 10.81, 34.88], [4.21, 0.89, 33.7], [2.11, 10.81, 32.38], [4.21, 0.89, 30.67], [2.11, 10.87, 29.39], [2.11, 0.9, 28.03], [0.0, 10.87, 28.25], [0.0, 0.84, 26.91], [2.11, 10.5, 25.83]], "largest_force_eV_per_A": 0.017}, "run_times": ["structure search with the learned potential PET-MAD and D3 (108 atoms): 165 s on 16 vCPUs (AMD EPYC).", "r²SCAN+rVV10 potentials and edges of a bulk crystal in our DFT code, 2 runs (3 to 6 atoms): 5 to 9 s each on 16 vCPUs (AMD EPYC).", "HSE06 band edges of a bulk crystal in our DFT code (3 atoms): 5 s on 16 vCPUs (AMD EPYC).", "HSE06 band edges of a bulk crystal in our DFT code (6 atoms): 30 s on 16 vCPUs (Intel Xeon).", "r²SCAN+rVV10 relaxation of a slab in our DFT code, 3 runs (54 to 108 atoms): 60 to 191 s each on 16 vCPUs (AMD EPYC, Intel Xeon).", "r²SCAN+rVV10 single point of a slab in our DFT code, 3 runs (54 to 108 atoms): 12 to 93 s each on 16 vCPUs (AMD EPYC)."]}